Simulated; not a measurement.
{"formula": "Hf2Ni5Ir", "space_group": "Pbam", "property": "Bader charges", "method": {"name": "r²SCAN, with Bader's analysis of the density", "program": "our DFT code", "known_error": "In our tests on over 100 crystals, our DFT code's and VASP's mean charges of an element differed by 0.01 e in the median, and by about 0.3 e at most, in perchlorates, where our DFT code's match a calculation with all the electrons."}, "notes": ["A Bader charge is not an oxidation state: in a salt it's usually smaller, and in an alloy it also counts how the atoms share the space.", "Our own script averages the atoms' charges, and gives any maximum of the density on a bond between two like atoms of a non-metal or metalloid to those atoms.", "Electrons between the atoms, as in an electride, count as an atom's unless the density has a maximum there.", "The values leave out spin–orbit coupling."], "caution": "The crystal's structure or ground state is in some doubt; see the notes after the results.", "structure": {"cell": {"a": 5.297, "b": 10.582, "c": 3.746}, "sites": [["Hf", "4g", 0.2542, 0.373, 0], ["Ni", "2b", 0, 0, 0.5], ["Ni", "4g", 0.2475, 0.1269, 0], ["Ni", "4h", 0.0001, 0.7514, 0.5], ["Ir", "2d", 0, 0.5, 0.5]], "relaxed_in": "r²SCAN", "starting_structure": "a guess, made by putting other elements into another crystal's structure, and relaxing or resizing it with learned potentials"}, "values": {"mean_charges_e": {"Hf": 1.66, "Ni": -0.43, "Ir": -1.18}, "mean_basin_volumes_Å3": {"Hf": 11.8, "Ni": 12.6, "Ir": 18.5}}, "ground_state": {"method": "r²SCAN", "program": "our DFT code", "energy_above_hull_meV_per_atom": 9, "magnetic_order": "ferromagnetic", "kind_of_order_is_decided_in_this_method": false}, "notes_on_the_results": {"notes": ["The remaining notes are on the crystal's structure and ground state.", "The magnetic order is undecided, since no order with opposed spins was tried. DFT often gives a metal weak moments that the real one lacks, so this one's may not be real."]}, "run_times": {"this_property": ["Our DFT code, r²SCAN single point with Bader charges (16 atoms, 420 k-points, spin-polarised): 5.5 min on 16 vCPUs (Intel Xeon)."]}}